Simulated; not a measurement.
{"formula": "LiRaLaTeO6", "space_group": "F-43m", "property": "Bader charges", "method": {"name": "r²SCAN, with Bader's analysis of the density", "program": "our DFT code", "known_error": "In our tests on over 100 crystals, our DFT code's and VASP's mean charges of an element differed by 0.01 e in the median, and by about 0.3 e at most, in perchlorates, where our DFT code's match a calculation with all the electrons."}, "notes": ["A Bader charge is not an oxidation state: in a salt it's usually smaller, and in an alloy it also counts how the atoms share the space.", "Our own script averages the atoms' charges, and gives any maximum of the density on a bond between two like atoms of a non-metal or metalloid to those atoms.", "The values leave out spin–orbit coupling.", "The remaining notes are on the crystal's structure and ground state.", "Nearly all the compounds of Ra from which the hull is built are copies of like elements' compounds, so a missing competing phase is likelier than usual.", "The gap in r²SCAN is typically 20 to 30% too narrow, by our tests."], "values": {"mean_charges_e": {"Li": 0.91, "Ra": 1.62, "La": 2.23, "Te": 3.38, "O": -1.36}, "mean_basin_volumes_Å3": {"Li": 3.0, "Ra": 22.5, "La": 19.6, "Te": 8.1, "O": 13.2}}, "structure": {"cell": {"a": 8.091}, "sites": [["Li", "4a", 0, 0, 0], ["Ra", "4c", 0.25, 0.25, 0.25], ["La", "4d", 0.75, 0.75, 0.75], ["Te", "4b", 0.5, 0.5, 0.5], ["O", "24f", 0.2621, 0, 0]], "relaxed_in": "r²SCAN", "starting_structure": "a guess, made by putting other elements into another crystal's structure, with its cell estimated from like compounds, by learned potentials and a fit to DFT's volumes"}, "ground_state": {"method": "r²SCAN", "program": "our DFT code", "energy_above_hull_meV_per_atom": 49, "magnetic_order": "none"}, "run_times": {"this_property": ["Our DFT code, r²SCAN single point with Bader charges (10 atoms, 7×7×7 k-mesh): 15 s on 4 vCPUs (Intel Xeon)."]}}